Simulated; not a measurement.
{"formula": "RnF4", "space_group": "P2_1/c", "property": "orbital make-up of the electronic states", "method": {"name": "r²SCAN+rVV10, with Löwdin's projections of the states", "program": "our DFT code", "known_error": "In our tests on 61 crystals, our DFT code and VASP agreed within 0.05 eV on a centre and 1 point on a share nine times in ten, but another choice of orbitals often changes a share by 10 to 60% of itself, and typically moves a centre by 0.1 eV, or by 0.3 for an early metal's d and 0.7 for a metal's p."}, "notes": ["Our DFT code projects the states on free atoms' orbitals, made orthogonal by Löwdin's method, and our own script averages over energy, so counts and shares are approximate.", "A shell's centre is the mean energy of the middle 80% of its filled states, over all its element's atoms, and its marks are the means around their 10% and 90% points. Its count includes its share of the bonds, so a formally empty shell has one too.", "What a shell has below the lowest energy that is counted, as in the 2s bands of N, O and F, is left out, so its count can be short.", "Energies are from the valence-band top, and states are counted down to −12 eV. A shell may have gaps between its marks, so its centre is a mean and needn't be a level. Weight in a distant band can pull a mark far out, and the centre too.", "The shares of the highest filled and the lowest empty state are means over any states that are degenerate with them. Those within 0.3 eV can differ, since a flatter band nearby can outweigh that state.", "The rest of the states lies in shells that aren't named, such as most elements' outer s, or in no orbital, as between the atoms.", "These states are calculated without spin–orbit coupling, which would split Rn 6p.", "The remaining notes are on the crystal's structure and ground state.", "Nearly all the compounds of Rn from which the hull is built are copies of like elements' compounds, so a missing competing phase is likelier than usual.", "In a crystal of molecules, the gap in r²SCAN+rVV10 was typically 35 to 45% narrower than by G₀W₀ in our tests."], "values": {"filled_shells": {"Rn 6p": {"electrons_per_atom": 3.2, "centre_eV": -4.28, "lower_mark_eV": -6.7, "upper_mark_eV": -0.4}, "F 2p": {"electrons_per_atom": 5.5, "centre_eV": -3.13, "lower_mark_eV": -5.9, "upper_mark_eV": -1.9}}, "shares_within_0.3_eV_of_the_valence_band_top_percent": {"Rn 6p": 51, "F 2p": 48, "the rest": 1}, "shares_within_0.3_eV_of_the_conduction_band_bottom_percent": {"Rn 6p": 59, "F 2p": 34, "the rest": 7}, "shares_of_the_highest_filled_state_percent": {"Rn 6p": 51, "F 2p": 48, "the rest": 1}, "shares_of_the_lowest_empty_state_percent": {"Rn 6p": 59, "F 2p": 34, "the rest": 7}}, "structure": {"cell": {"a": 4.699, "b": 5.547, "c": 6.981, "beta": 118.1}, "sites": [["Rn", "2a", 0, 0, 0], ["F", "4e", 0.0404, 0.0148, 0.3039], ["F", "4e", 0.4279, 0.6803, 0.6245]], "relaxed_in": "r²SCAN+rVV10", "starting_structure": "a guess, made by putting other elements into another crystal's structure, with its cell estimated from like compounds, by learned potentials and a fit to DFT's volumes"}, "ground_state": {"method": "r²SCAN+rVV10", "program": "our DFT code", "energy_above_hull_meV_per_atom": 0, "magnetic_order": "none"}, "notes_on_the_results": {"notes": ["The remaining notes are on the crystal's structure and ground state.", "Spin–orbit coupling, left out unless a result names it, is strong in Rn. In our tests it narrowed the gap of well-separated Rn atoms by 1.0 eV and RnF₂'s by 0.6, and lowered RnF₂'s formation energy by 0.4 eV per Rn atom."]}, "run_times": {"this_property": ["Our DFT code, r²SCAN+rVV10 single point with density of states (10 atoms, 120 k-points, 1,080-point k-mesh for the density of states): 41 s on 16 vCPUs (Intel Xeon)."]}}